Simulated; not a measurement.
{"formula": "Ce2YRu2", "space_group": "C2/c", "property": "orbital make-up of the electronic states", "method": {"name": "r²SCAN, with Löwdin's projections of the states", "program": "our DFT code", "known_error": "In our tests on 61 crystals, our DFT code and VASP agreed within 0.05 eV on a centre and 1 point on a share nine times in ten, but another choice of orbitals often changes a share by 10 to 60% of itself, and typically moves a centre by 0.1 eV, or by 0.3 for an early metal's d and 0.7 for a metal's p."}, "notes": ["Our DFT code projects the states on free atoms' orbitals, made orthogonal by Löwdin's method, and our own script averages over energy, so counts and shares are approximate.", "A shell's centre is the mean energy of the middle 80% of its filled states, over all its element's atoms, and its marks are the means around their 10% and 90% points. Its count includes its share of the bonds, so a formally empty shell has one too.", "Energies are from the Fermi level, and states are counted down to −12 eV, or −17 for Ce 5d and Y 4d. A shell may have gaps between its marks, so its centre is a mean and needn't be a level. Weight in a distant band can pull a mark far out, and the centre too.", "Densities of states are of both spins, and are converged to about 5%, except beside narrow peaks and in dips. Those at the Fermi level are averaged over about 0.1 eV, so beside a steep edge they take in its tail.", "The rest of the states lies in shells that aren't named, such as most elements' outer s, or in no orbital, as between the atoms. Most metals' empty p shells aren't projected on, so their neighbours' counts and shares take in part of that weight.", "The d shells of Ce and Y are wide enough to take in part of the neighbours' states, so their weight in the filled states and at the Fermi level can be too high.", "These states are calculated without spin–orbit coupling, which would split Ce 4f.", "The remaining notes are on the crystal's structure and ground state.", "r²SCAN leaves the 4f electron of trivalent Ce at the Fermi level, which can make an insulator a metal. A partly filled 4f shell has several states in r²SCAN, and a calculation can end in one that is up to 0.1 eV per atom above the lowest."], "structure": {"cell": {"a": 9.155, "b": 7.895, "c": 6.334, "beta": 98.96}, "sites": [["Ce", "8f", 0.1657, 0.0598, 0.4477], ["Y", "4e", 0, 0.6293, 0.25], ["Ru", "8f", 0.1492, 0.2686, 0.1915]], "relaxed_in": "r²SCAN", "starting_structure": "a guess, made by putting other elements into another crystal's structure, and relaxing or resizing it with learned potentials"}, "values": {"filled_shells": {"Ce 5d": {"electrons_per_atom": 2.6, "centre_eV": -2.35, "lower_mark_eV": -3.7, "upper_mark_eV": -0.4}, "Ce 4f": {"electrons_per_atom": 1.1, "centre_eV": -1.48, "lower_mark_eV": -3.1, "upper_mark_eV": -0.1}, "Y 4d": {"electrons_per_atom": 1.8, "centre_eV": -1.81, "lower_mark_eV": -3.4, "upper_mark_eV": -0.4}, "Ru 4d": {"electrons_per_atom": 7.2, "centre_eV": -2.56, "lower_mark_eV": -3.6, "upper_mark_eV": -1.4}}, "states_at_the_fermi_level_per_eV_per_atom": 1.07, "mean_states_per_eV_per_atom_in_ranges_from_the_fermi_level": {"−1.5 to 0 eV": 0.78, "−0.3 to 0 eV": 0.86, "0 to 0.3 eV": 1.23, "0 to 1.5 eV": 3.95}, "shares_at_the_fermi_level_percent": {"Ce 4f": 41, "Ce 5d": 27, "Y 4d": 10, "Ru 4d": 10, "the rest": 11}, "states_at_the_fermi_level_per_eV_per_atom_of_its_element": {"Ce 5d": 0.73, "Ce 4f": 1.08, "Y 4d": 0.55, "Ru 4d": 0.27}}, "ground_state": {"method": "r²SCAN", "program": "our DFT code", "energy_above_hull_meV_per_atom": 12, "magnetic_order": "none"}, "notes_on_the_results": {"notes": ["Within 1.5 eV of the Fermi level the density of states, per eV and atom and averaged over about 0.1 eV, is highest (6.45) at +0.65 eV. It stays above half of that from +0.43 to +1.28 eV. Within 1.5 eV of the Fermi level it is lowest (0.47) at −1.00 eV."]}, "run_times": {"this_property": ["Our DFT code, r²SCAN single point with density of states (10 atoms, 6×6×6 k-mesh, 11×11×11 k-mesh for the density of states): 64 s on 16 vCPUs (Intel Xeon)."]}}